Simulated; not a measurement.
{"series": "Ordered monolayers: R–NH₂ → RNH₂*; bare CoSi₂(111), ending in a Si–Co–Si trilayer; 3.28 molecules per nm²", "what_changes": "the tail", "about": "These values are gathered from the members' own records, and the series may have further members that aren't given here. A pair of members is compared in the methods that have both. The methods disagree on it if two put it in opposite orders, each by more than any stated margin, and it's otherwise too close to tell if one is within that margin. Signs are counted likewise. A percentage is null where the mean size is within the margin. Agreement between methods doesn't show that they're right.", "quantities": [{"quantity": "the energy of the equation, per molecule, in eV", "methods_and_checks": ["Plane-wave PAW DFT in VASP 6.6.1, at 0 K with no vibrations. rev-vdW-DF2 relaxed the structures, and r²SCAN+rVV10, optB88-vdW and BEEF-vdW are single points on those. These calculations missed our marks against measured monolayers, as their changes of work function are off by 69 to 87%, mostly too negative, and their energies are unchecked. A second, harder search of 55 random layers found a packing over 0.1 eV lower for 3 of them, by up to 0.3 eV (16%). It moved their changes of work function, which depend strongly on the packing, by about 0.14 eV (12%) on average, and by up to 1.6 eV."], "members": [{"member": "R = butyl", "note": "Not every molecule has a bond to the face, going by distances.", "rev-vdW-DF2": -1.15, "r²SCAN+rVV10": -1.26, "optB88-vdW": -1.24, "BEEF-vdW": -0.89}, {"member": "R = phenyl", "note": "Not every molecule has a bond to the face, going by distances.", "rev-vdW-DF2": -0.99, "r²SCAN+rVV10": -1.08, "optB88-vdW": -1.09, "BEEF-vdW": -0.74}, {"member": "R = octyl", "rev-vdW-DF2": -1.43, "r²SCAN+rVV10": -1.58, "optB88-vdW": -1.6, "BEEF-vdW": -1.04}, {"member": "R = 1H,1H,2H,2H-perfluorodecyl", "rev-vdW-DF2": -1.43, "r²SCAN+rVV10": -1.73, "optB88-vdW": -1.83, "BEEF-vdW": -1.32}, {"member": "R = dodecyl", "rev-vdW-DF2": -1.77, "r²SCAN+rVV10": -1.9, "optB88-vdW": -2.1, "BEEF-vdW": -1.28}, {"member": "R = octadecyl", "note": "optB88-vdW gave no energy, since one of its runs didn't converge or stopped.", "rev-vdW-DF2": -2.3, "r²SCAN+rVV10": -2.42, "BEEF-vdW": -1.72}], "agreement": {"margin": 0.1, "all methods": {"on_each_member's_sign": {"agree": 6, "disagree": 0}, "on_each_pair's_order": {"agree": 13, "disagree": 0, "too_close_to_tell": 2}}, "r²SCAN+rVV10 against rev-vdW-DF2": {"on_each_member's_sign": {"agree": 6, "disagree": 0}, "on_each_pair's_order": {"agree": 14, "disagree": 0, "too_close_to_tell": 1}, "mean_difference": -0.15, "mean_absolute_difference_as_percent_of_the_mean_size": 9.9, "mean_absolute_difference_in_changes_between_members_as_percent_of_their_mean_size": 14.0}, "BEEF-vdW against rev-vdW-DF2": {"on_each_member's_sign": {"agree": 6, "disagree": 0}, "on_each_pair's_order": {"agree": 13, "disagree": 0, "too_close_to_tell": 2}, "mean_difference": 0.347, "mean_absolute_difference_as_percent_of_the_mean_size": 22.9, "mean_absolute_difference_in_changes_between_members_as_percent_of_their_mean_size": 38.0}, "optB88-vdW against rev-vdW-DF2": {"on_each_member's_sign": {"agree": 5, "disagree": 0}, "on_each_pair's_order": {"agree": 9, "disagree": 0, "too_close_to_tell": 1}, "mean_difference": -0.218, "mean_absolute_difference_as_percent_of_the_mean_size": 16.1, "mean_absolute_difference_in_changes_between_members_as_percent_of_their_mean_size": 46.2}}}, {"quantity": "the change of work function, in eV", "methods_and_checks": ["Plane-wave PAW DFT in VASP 6.6.1, at 0 K with no vibrations. rev-vdW-DF2 relaxed the structures, and r²SCAN+rVV10, optB88-vdW and BEEF-vdW are single points on those. These calculations missed our marks against measured monolayers, as their changes of work function are off by 69 to 87%, mostly too negative, and their energies are unchecked. A second, harder search of 55 random layers found a packing over 0.1 eV lower for 3 of them, by up to 0.3 eV (16%). It moved their changes of work function, which depend strongly on the packing, by about 0.14 eV (12%) on average, and by up to 1.6 eV."], "members": [{"member": "R = butyl", "note": "Not every molecule has a bond to the face, going by distances.", "rev-vdW-DF2": -2.14, "r²SCAN+rVV10": -2.24, "optB88-vdW": -2.15, "BEEF-vdW": -2.14}, {"member": "R = phenyl", "note": "Not every molecule has a bond to the face, going by distances.", "rev-vdW-DF2": -1.61, "r²SCAN+rVV10": -1.7, "optB88-vdW": -1.6, "BEEF-vdW": -1.6}, {"member": "R = octyl", "rev-vdW-DF2": -2.77, "r²SCAN+rVV10": -2.93, "optB88-vdW": -2.77, "BEEF-vdW": -2.81}, {"member": "R = 1H,1H,2H,2H-perfluorodecyl", "rev-vdW-DF2": -1.83, "r²SCAN+rVV10": -1.99, "optB88-vdW": -1.85, "BEEF-vdW": -1.83}, {"member": "R = dodecyl", "rev-vdW-DF2": -2.77, "r²SCAN+rVV10": -2.93, "optB88-vdW": -2.79, "BEEF-vdW": -2.81}, {"member": "R = octadecyl", "note": "optB88-vdW gave no energy, since one of its runs didn't converge or stopped.", "rev-vdW-DF2": -2.76, "r²SCAN+rVV10": -2.91, "BEEF-vdW": -2.79}], "agreement": {"margin": 0.3, "all methods": {"on_each_member's_sign": {"agree": 6, "disagree": 0}, "on_each_pair's_order": {"agree": 10, "disagree": 0, "too_close_to_tell": 5}}, "r²SCAN+rVV10 against rev-vdW-DF2": {"on_each_member's_sign": {"agree": 6, "disagree": 0}, "on_each_pair's_order": {"agree": 10, "disagree": 0, "too_close_to_tell": 5}, "mean_difference": -0.137, "mean_absolute_difference_as_percent_of_the_mean_size": 5.9, "mean_absolute_difference_in_changes_between_members_as_percent_of_their_mean_size": 5.8}, "BEEF-vdW against rev-vdW-DF2": {"on_each_member's_sign": {"agree": 6, "disagree": 0}, "on_each_pair's_order": {"agree": 11, "disagree": 0, "too_close_to_tell": 4}, "mean_difference": -0.0167, "mean_absolute_difference_as_percent_of_the_mean_size": 0.9, "mean_absolute_difference_in_changes_between_members_as_percent_of_their_mean_size": 4.3}, "optB88-vdW against rev-vdW-DF2": {"on_each_member's_sign": {"agree": 5, "disagree": 0}, "on_each_pair's_order": {"agree": 7, "disagree": 0, "too_close_to_tell": 3}, "mean_difference": -0.008, "mean_absolute_difference_as_percent_of_the_mean_size": 0.5, "mean_absolute_difference_in_changes_between_members_as_percent_of_their_mean_size": 2.5}}}]}